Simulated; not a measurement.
{"material": "Pm-3m LaB₆(111) on P-4m2 AlInAs₂(100) [zincblende (110)]", "family": "metals on semiconductors and insulators", "design": {"substrate": "AlInAs2", "film": "LaB6", "fit": 1}, "method": "One abrupt interface between two stoichiometric slabs in vacuum, at 0 K, with the film strained to the substrate. Indices are on the axes of each space group's standard setting. Each crystal was relaxed beforehand in r²SCAN+rVV10 in VASP. The learned potential PET-MAD ranked its faces and endings, and with D3 chose the arrangement, and but for magnetic metals and some other magnets set the film's thinning and inner displacements and each slab's far face, which DFT holds as they are. r²SCAN+rVV10 in our DFT code (PAW, 480 eV, dipole correction) relaxed up to 6 Å on each side of the interface, and the same atoms of each slab alone, for up to three pairs of endings. The values are those of the pair with the highest work of separation less the cost of its two cuts, which is the potential's less what the bare slabs gain in DFT. Band edges are those of the unstrained bulk crystals in HSE06, plus any spin–orbit shift from r²SCAN in VASP, lined up by the atoms' potentials in each slab's middle, and followed to the interface along any field there.", "check_against_measurements": {"summary": "The barriers were compared with published measurements on 249 pairs, whatever face was measured and with a pair's two barriers related by its measured gap, and were 0.45 eV off for electrons and 0.53 for holes (root mean square), with the largest misses on wide gaps. Their differences between two substrates under one metal beat predicting none, though for electrons only narrowly without the gaps of over 5 eV, but those between two metals on one substrate didn't: they were 0.44 eV off against 0.38, though 70% of those measured at 0.2 eV or more had the right sign. The works were compared with those of 62 pairs, mostly from liquid drops on ceramics or glass and then raised by 28% (the median by which the solid metals' calculated surface energies exceed their liquids' measured surface tensions), and were 0.76 J/m² too high on average, most of all on nitrides, SiC and diamond, and their differences were worse than predicting none (1.04 against 0.54 J/m²). The dipole is unchecked. Where two metals' barriers were calculated to differ by 0.65 eV or more, the measured difference was typically a third of that, so a ranking of metals is the calculation's, and may not hold in real contacts. The 25 electron barriers that were calculated at 0.6 eV or less, with 1.5 eV or more for holes, were 0.5 eV too low on average. About a fifth of the library was added after this comparison: most of its magnets, ordered alloys and semimetals, every crystal of over 24 atoms, and those with Pr, Nd or a noble gas. Eleven electron barriers with those metals, seven of them Cr's, were then 0.77 eV off, or 0.43 without Cr on BN, which was 2.2 eV too low. Three more were stopped unfinished.", "properties": {"electron barrier": {"bar": "missed, with an error in a change of substrate of 0.63 eV, against a bar of 0.40 and 1.31 for predicting no change", "least_change_taken_as_resolved": "0.65 eV"}, "hole barrier": {"bar": "missed, with an error in a change of substrate of 0.80 eV, against a bar of 0.40 and 1.71 for predicting no change", "least_change_taken_as_resolved": "0.8 eV"}}, "failed": {"a barrier's change between two metals on one substrate": "an error of 0.44 eV, against a bar of 0.40 and 0.38 for predicting no change", "work of separation": "an error in a change of 1.04 J/m², against a bar of 0.45 and 0.54 for predicting no change"}}, "known_limit": "Against measurements of liquid metals on crystals with a gap, this method's works of separation did worse than predicting no change. They are those of ideal, clean faces, and can be many times the measured ones, above all on diamond, SiC and nitrides.", "warnings": ["Under this face, AlInAs₂'s ordered cell has planes with unlike shares of In and Al, where a random alloy's are alike. So its bare levels and the values belong to this ordering and ending, and needn't be the alloy's.", "AlInAs₂ is a small ordered cell, which stands for a crystal whose mixed atoms are usually disordered. Its gap and band edges may differ from a random one's by a few tenths of an eV.", "Nothing tests how far the two crystals would react in time, or whether this interface could be grown. Other faces, endings or oxygen contents can give very different values."], "caution": "Some of these results are doubtful; see the notes after them.", "substrate": {"formula": "AlInAs2", "space_group": "P-4m2", "lattice_lengths_A": [4.14, 4.14, 5.898], "face": "(100)", "cells_in_the_ending": 1, "outer_planes_before_relaxing": "AlAs, InAs at 2.1 Å", "on_the_relaxed_bare_face": "each element's outermost atom lies at a depth of 0.0 Å for As, 0.8 Å for Al and 2.2 Å for In", "hse06_gap_eV": 1.4, "r2scan_rvv10_gap_without_spin_orbit_coupling_eV": 1.22, "spin_orbit_coupling_included": true, "bare_ionisation_energy_eV": 5.45, "bare_electron_affinity_eV": 4.05}, "film": {"formula": "LaB6", "space_group": "Pm-3m", "lattice_lengths_A": [4.148, 4.148, 4.148], "face": "(111)", "cells_in_the_ending": 1, "outer_planes_before_relaxing": "B₃, La at 0.5 Å, B₃ at 1.0 Å, B₃ at 2.4 Å", "on_the_relaxed_bare_face": "each element's outermost atom lies at a depth of 0.0 Å for B and 0.4 Å for La", "note": "The lattice lengths are the unstrained crystal's, and the bare levels the strained film's.", "bare_work_function_eV": 3.84}, "fit": "4 cells of LaB₆(111) on 5 of AlInAs₂(100), with [10-1] along [001], in 122.1 Å² and 260 atoms; the film is strained by +1.9% and +0.5% in the plane and −0.8% along its normal", "values": {"electron_barrier_eV": 0.66, "hole_barrier_eV": 0.74, "work_of_separation_J_per_m2": 0.76, "shortest_distance_across_A": 2.11, "interface_dipole_eV": -0.87}, "standard_errors": {}, "definitions": {"electron_barrier_eV": "The substrate's conduction edge less the Fermi level.", "hole_barrier_eV": "The Fermi level less the substrate's valence edge.", "work_of_separation_J_per_m2": "The energy to part the interface into two relaxed slabs, with the film still strained.", "shortest_distance_across_A": "The shortest distance between an atom of the substrate and one of the film.", "interface_dipole_eV": "How far joining raises the film's levels against the substrate's, from where a common vacuum level puts them."}, "search": ["the learned potential PET-MAD, with D3's dispersion, relaxed 32 placings of 2 pairs of endings, and has a work of separation of 0.78 J/m² for this one", "AlInAs₂ ends, before relaxing and in one cell of its face, in AlAs, InAs at 2.1 Å", "LaB₆ ends, before relaxing and in one cell of its face, in B₃, La at 0.5 Å, B₃ at 1.0 Å, B₃ at 2.4 Å", "AlInAs₂'s indices are on its ordered cell's axes, and its (100) is the (110) face of its parent zincblende"], "other_endings": ["in the same DFT with AlInAs₂ ending in InAs, AlAs at 2.1 Å, which ranks 0.09 J/m² behind: electron barrier 0.54 eV, hole barrier 0.86 eV, dipole −0.63 eV and work of separation 0.68 J/m², with a bare ionisation energy of 5.33 eV for AlInAs₂ and B–As nearest across (its joined cell's furthest atom, of As, moved 0.61 Å)"], "bonding": "shortest distance across 2.11 Å (B–As, the film's atom first); contacts within 1.17 times their covalent radii and 0.7 Å of both atoms' shortest: B–As 2.5 per nm² at 2.11–2.23 Å, B–Al 4.1 per nm² at 2.18–2.33 Å, La–As 1.6 per nm² at 2.90–3.11 Å", "structure": {"cell_A": [[0.0, 5.898, 0.0], [-20.699, 0.0, 0.0], [0.0, 0.0, 50.4]], "symbols": "In As Al As In As Al As In As Al As In As Al As In As Al As In As Al As In As Al As In As Al As In As Al As In As Al As In As Al As In As Al As In As Al As In As Al As In As Al As In As Al As In As Al As In As Al As In As Al As In As Al As In As Al As In As Al As In As Al As In As Al As In As Al As In As Al As In As Al As In As Al As In As Al As In As Al As B B B La B B B B B B La B B B B B B La B B B B B B La B B B B B B La B B B B B B La B B B B B B La B B B B B B La B B B B B B La B B B B B B La B B B B B B La B B B B B B La B B B B B B La B B B B B B La B B B B B B La B B B B B B La B B B B B B La B B B B B B La B B B B B B La B B B B B B La B B B", "substrate_atoms": 120, "positions_from_the_learned_potential_A": [[-16.56, 5.46, 8.27], [-14.49, 4.08, 7.61], [-14.49, 2.95, 9.79], [-16.56, 1.6, 9.86], [-16.55, 5.88, 11.95], [-14.49, 4.27, 11.92], [-14.49, 2.95, 14.0], [-16.56, 1.6, 14.0], [-16.56, 0.0, 16.07], [-14.49, 4.3, 16.07], [-14.49, 2.95, 18.14], [-16.56, 1.6, 18.14], [-16.56, 0.0, 20.21], [-14.49, 4.3, 20.21], [-14.49, 2.95, 22.28], [-16.56, 1.6, 22.28], [-16.56, 0.0, 24.35], [-14.49, 4.3, 24.35], [-14.51, 3.0, 26.41], [-16.57, 1.63, 26.45], [-16.62, 0.19, 28.64], [-14.53, 4.54, 28.36], [-14.47, 3.16, 30.31], [-16.56, 1.94, 30.74], [-12.42, 5.46, 8.27], [-10.35, 4.08, 7.61], [-10.35, 2.95, 9.79], [-12.42, 1.6, 9.86], [-12.42, 5.88, 11.95], [-10.35, 4.27, 11.92], [-10.35, 2.95, 14.0], [-12.42, 1.6, 14.0], [-12.42, 0.0, 16.07], [-10.35, 4.3, 16.07], [-10.35, 2.95, 18.14], [-12.42, 1.6, 18.14], [-12.42, 0.0, 20.21], [-10.35, 4.3, 20.21], [-10.35, 2.95, 22.28], [-12.42, 1.6, 22.28], [-12.42, 0.0, 24.35], [-10.35, 4.3, 24.35], [-10.35, 2.97, 26.42], [-12.43, 1.67, 26.4], [-12.4, 0.11, 28.47], [-10.4, 4.33, 28.49], [-10.37, 3.09, 30.63], [-12.54, 1.71, 30.57], [-8.28, 5.46, 8.27], [-6.21, 4.08, 7.61], [-6.21, 2.95, 9.79], [-8.28, 1.6, 9.86], [-8.28, 5.88, 11.95], [-6.21, 4.27, 11.92], [-6.21, 2.95, 14.0], [-8.28, 1.6, 14.0], [-8.28, 0.0, 16.07], [-6.21, 4.3, 16.07], [-6.21, 2.95, 18.14], [-8.28, 1.6, 18.14], [-8.28, 0.0, 20.21], [-6.21, 4.3, 20.21], [-6.21, 2.95, 22.28], [-8.28, 1.6, 22.28], [-8.28, 0.0, 24.35], [-6.21, 4.3, 24.35], [-6.24, 2.9, 26.39], [-8.3, 1.57, 26.42], [-8.26, 5.79, 28.44], [-6.2, 4.15, 28.51], [-6.03, 2.69, 30.55], [-8.31, 1.64, 30.34], [-4.14, 5.46, 8.27], [-2.07, 4.08, 7.61], [-2.07, 2.95, 9.79], [-4.14, 1.6, 9.86], [-4.14, 5.88, 11.95], [-2.07, 4.27, 11.92], [-2.07, 2.95, 14.0], [-4.14, 1.6, 14.0], [-4.14, 0.0, 16.07], [-2.07, 4.3, 16.07], [-2.07, 2.95, 18.14], [-4.14, 1.6, 18.14], [-4.14, 0.0, 20.21], [-2.07, 4.3, 20.21], [-2.07, 2.95, 22.28], [-4.14, 1.6, 22.28], [-4.14, 0.0, 24.35], [-2.07, 4.3, 24.35], [-2.05, 2.91, 26.4], [-4.12, 1.58, 26.44], [-4.09, 5.6, 28.25], [-1.99, 4.11, 28.57], [-2.08, 2.67, 30.66], [-4.06, 1.02, 30.61], [-0.0, 5.46, 8.27], [-18.63, 4.08, 7.61], [-18.63, 2.95, 9.79], [-20.7, 1.6, 9.86], [-20.69, 5.88, 11.95], [-18.63, 4.27, 11.92], [-18.63, 2.95, 14.0], [0.0, 1.6, 14.0], [0.0, 0.0, 16.07], [-18.63, 4.3, 16.07], [-18.63, 2.95, 18.14], [0.0, 1.6, 18.14], [0.0, 0.0, 20.21], [-18.63, 4.3, 20.21], [-18.63, 2.95, 22.28], [0.0, 1.6, 22.28], [0.0, 0.0, 24.35], [-18.63, 4.3, 24.35], [-18.62, 2.95, 26.39], [-20.69, 1.59, 26.41], [-0.02, 5.87, 28.44], [-18.61, 4.36, 28.43], [-19.11, 3.5, 30.62], [-20.63, 1.4, 30.62], [-7.61, 1.35, 42.79], [-3.83, 5.11, 42.78], [-7.6, 2.97, 42.79], [-4.61, 2.16, 42.39], [-6.84, 0.08, 42.09], [-5.33, 5.11, 42.09], [-6.84, 4.24, 42.08], [-5.83, 4.24, 40.6], [-7.34, 5.11, 40.6], [-5.83, 0.09, 40.61], [-8.05, 2.16, 40.04], [-5.11, 3.05, 39.64], [-3.57, 2.17, 39.64], [-5.11, 1.28, 39.64], [-4.1, 1.3, 38.19], [-5.62, 2.15, 38.19], [-4.07, 3.05, 38.2], [-6.32, 5.12, 37.73], [-3.38, 0.11, 37.23], [-7.02, 2.18, 37.25], [-3.38, 4.24, 37.22], [-7.52, 1.32, 35.82], [-3.89, 5.14, 35.79], [-7.52, 3.09, 35.84], [-4.57, 2.21, 35.18], [-6.8, 0.16, 34.85], [-5.28, 5.17, 34.84], [-6.81, 4.3, 34.86], [-5.79, 4.29, 33.41], [-7.32, 5.15, 33.4], [-5.79, 0.15, 33.37], [-8.11, 2.18, 33.13], [-5.12, 3.1, 32.46], [-3.54, 2.36, 32.35], [-5.11, 1.39, 32.42], [-2.43, 4.3, 42.79], [-19.36, 2.16, 42.78], [-2.43, 0.02, 42.79], [-20.14, 5.11, 42.39], [-1.66, 3.03, 42.09], [-0.16, 2.16, 42.09], [-1.66, 1.29, 42.08], [-0.65, 1.29, 40.6], [-2.17, 2.16, 40.6], [-0.65, 3.04, 40.61], [-2.87, 5.11, 40.04], [-20.64, 0.1, 39.64], [-19.1, 5.12, 39.64], [-20.64, 4.23, 39.64], [-19.63, 4.25, 38.19], [-0.44, 5.1, 38.19], [-19.6, 0.1, 38.2], [-1.15, 2.17, 37.73], [-18.9, 3.05, 37.22], [-1.84, 5.12, 37.22], [-18.9, 1.28, 37.24], [-2.36, 4.25, 35.78], [-19.43, 2.16, 35.82], [-2.36, 0.11, 35.8], [-20.08, 5.06, 35.23], [-1.67, 3.06, 34.81], [-0.14, 2.18, 34.85], [-1.66, 1.3, 34.83], [-0.61, 1.27, 33.42], [-2.15, 2.17, 33.35], [-0.64, 3.06, 33.37], [-2.86, 5.12, 32.96], [-20.58, 0.13, 32.35], [-19.11, 4.96, 32.47], [-20.61, 4.3, 32.49], [-17.95, 1.35, 42.79], [-14.18, 5.11, 42.78], [-17.95, 2.97, 42.79], [-14.96, 2.16, 42.39], [-17.19, 0.08, 42.09], [-15.68, 5.11, 42.09], [-17.19, 4.24, 42.08], [-16.17, 4.24, 40.6], [-17.69, 5.11, 40.6], [-16.18, 0.09, 40.61], [-18.4, 2.16, 40.04], [-15.46, 3.05, 39.64], [-13.92, 2.17, 39.64], [-15.46, 1.28, 39.64], [-14.45, 1.3, 38.19], [-15.97, 2.15, 38.19], [-14.42, 3.05, 38.2], [-16.67, 5.12, 37.73], [-13.74, 0.1, 37.23], [-17.36, 2.15, 37.23], [-13.74, 4.24, 37.23], [-17.89, 1.24, 35.81], [-14.24, 5.12, 35.79], [-17.86, 3.02, 35.79], [-14.94, 2.16, 35.2], [-17.18, 0.03, 34.83], [-15.62, 5.09, 34.81], [-17.13, 4.18, 34.79], [-16.08, 4.24, 33.33], [-17.64, 5.06, 33.32], [-16.13, 0.09, 33.38], [-18.46, 1.99, 33.15], [-15.28, 3.08, 32.38], [-13.84, 2.02, 32.37], [-15.43, 1.3, 32.45], [-12.78, 4.3, 42.79], [-9.01, 2.16, 42.78], [-12.77, 0.02, 42.79], [-9.79, 5.11, 42.39], [-12.01, 3.03, 42.09], [-10.5, 2.16, 42.09], [-12.01, 1.29, 42.08], [-11.0, 1.29, 40.6], [-12.52, 2.16, 40.6], [-11.0, 3.04, 40.61], [-13.22, 5.11, 40.04], [-10.29, 0.1, 39.64], [-8.75, 5.12, 39.64], [-10.29, 4.23, 39.64], [-9.28, 4.25, 38.19], [-10.79, 5.1, 38.19], [-9.25, 0.1, 38.2], [-11.5, 2.17, 37.73], [-8.55, 3.06, 37.26], [-12.2, 5.11, 37.24], [-8.55, 1.3, 37.24], [-12.71, 4.24, 35.8], [-9.07, 2.19, 35.84], [-12.71, 0.11, 35.82], [-9.78, 5.06, 35.37], [-12.01, 3.05, 34.87], [-10.49, 2.19, 34.9], [-12.0, 1.3, 34.9], [-10.98, 1.28, 33.45], [-12.53, 2.15, 33.45], [-11.0, 3.02, 33.41], [-13.09, 5.19, 32.94], [-10.25, 0.0, 32.74], [-8.82, 5.13, 32.7], [-10.25, 4.25, 32.5]], "relaxed_positions_A": [[-16.56, 5.46, 8.27], [-14.49, 4.08, 7.61], [-14.49, 2.95, 9.79], [-16.56, 1.6, 9.86], [-16.55, 5.88, 11.95], [-14.49, 4.27, 11.92], [-14.49, 2.95, 14.0], [-16.56, 1.6, 14.0], [-16.56, 0.0, 16.07], [-14.49, 4.3, 16.07], [-14.49, 2.95, 18.14], [-16.56, 1.6, 18.14], [-16.56, 0.0, 20.21], [-14.49, 4.3, 20.21], [-14.49, 2.95, 22.28], [-16.56, 1.6, 22.28], [-16.56, 0.0, 24.35], [-14.49, 4.3, 24.35], [-14.52, 3.0, 26.45], [-16.56, 1.58, 26.51], [-16.51, 0.12, 28.77], [-14.41, 4.47, 28.45], [-14.32, 2.99, 30.39], [-16.45, 1.95, 30.66], [-12.42, 5.46, 8.27], [-10.35, 4.08, 7.61], [-10.35, 2.95, 9.79], [-12.42, 1.6, 9.86], [-12.42, 5.88, 11.95], [-10.35, 4.27, 11.92], [-10.35, 2.95, 14.0], [-12.42, 1.6, 14.0], [-12.42, 0.0, 16.07], [-10.35, 4.3, 16.07], [-10.35, 2.95, 18.14], [-12.42, 1.6, 18.14], [-12.42, 0.0, 20.21], [-10.35, 4.3, 20.21], [-10.35, 2.95, 22.28], [-12.42, 1.6, 22.28], [-12.42, 0.0, 24.35], [-10.35, 4.3, 24.35], [-10.34, 2.94, 26.4], [-12.43, 1.66, 26.36], [-12.3, 0.12, 28.44], [-10.33, 4.28, 28.45], [-10.27, 3.18, 30.66], [-12.25, 1.65, 30.53], [-8.28, 5.46, 8.27], [-6.21, 4.08, 7.61], [-6.21, 2.95, 9.79], [-8.28, 1.6, 9.86], [-8.28, 5.88, 11.95], [-6.21, 4.27, 11.92], [-6.21, 2.95, 14.0], [-8.28, 1.6, 14.0], [-8.28, 0.0, 16.07], [-6.21, 4.3, 16.07], [-6.21, 2.95, 18.14], [-8.28, 1.6, 18.14], [-8.28, 0.0, 20.21], [-6.21, 4.3, 20.21], [-6.21, 2.95, 22.28], [-8.28, 1.6, 22.28], [-8.28, 0.0, 24.35], [-6.21, 4.3, 24.35], [-6.23, 2.86, 26.37], [-8.29, 1.55, 26.42], [-8.26, 5.82, 28.47], [-6.29, 4.07, 28.49], [-5.91, 2.7, 30.54], [-8.26, 1.4, 30.64], [-4.14, 5.46, 8.27], [-2.07, 4.08, 7.61], [-2.07, 2.95, 9.79], [-4.14, 1.6, 9.86], [-4.14, 5.88, 11.95], [-2.07, 4.27, 11.92], [-2.07, 2.95, 14.0], [-4.14, 1.6, 14.0], [-4.14, 0.0, 16.07], [-2.07, 4.3, 16.07], [-2.07, 2.95, 18.14], [-4.14, 1.6, 18.14], [-4.14, 0.0, 20.21], [-2.07, 4.3, 20.21], [-2.07, 2.95, 22.28], [-4.14, 1.6, 22.28], [-4.14, 0.0, 24.35], [-2.07, 4.3, 24.35], [-2.07, 2.94, 26.42], [-4.13, 1.55, 26.45], [-4.21, 5.57, 28.29], [-2.0, 4.21, 28.54], [-2.31, 2.73, 30.57], [-4.1, 1.07, 30.47], [-0.0, 5.46, 8.27], [-18.63, 4.08, 7.61], [-18.63, 2.95, 9.79], [-20.7, 1.6, 9.86], [-20.69, 5.88, 11.95], [-18.63, 4.27, 11.92], [-18.63, 2.95, 14.0], [0.0, 1.6, 14.0], [0.0, 0.0, 16.07], [-18.63, 4.3, 16.07], [-18.63, 2.95, 18.14], [0.0, 1.6, 18.14], [0.0, 0.0, 20.21], [-18.63, 4.3, 20.21], [-18.63, 2.95, 22.28], [0.0, 1.6, 22.28], [0.0, 0.0, 24.35], [-18.63, 4.3, 24.35], [-18.59, 2.98, 26.46], [-20.69, 1.67, 26.35], [-0.01, 6.02, 28.4], [-18.62, 4.41, 28.51], [-19.9, 3.86, 30.51], [-20.77, 1.58, 30.58], [-7.39, 1.87, 42.79], [-3.62, 5.63, 42.79], [-7.38, 3.49, 42.79], [-4.4, 2.68, 42.39], [-6.62, 0.6, 42.09], [-5.11, 5.63, 42.09], [-6.62, 4.76, 42.09], [-5.61, 4.76, 40.61], [-7.13, 5.63, 40.61], [-5.61, 0.61, 40.61], [-7.83, 2.68, 40.05], [-4.89, 3.57, 39.64], [-3.36, 2.69, 39.65], [-4.9, 1.8, 39.65], [-3.88, 1.82, 38.19], [-5.4, 2.67, 38.2], [-3.86, 3.57, 38.2], [-6.11, 5.64, 37.73], [-3.17, 0.62, 37.25], [-6.79, 2.69, 37.27], [-3.16, 4.75, 37.24], [-7.29, 1.82, 35.83], [-3.67, 5.63, 35.79], [-7.31, 3.6, 35.84], [-4.33, 2.7, 35.21], [-6.57, 0.65, 34.87], [-5.06, 5.62, 34.85], [-6.63, 4.79, 34.87], [-5.62, 4.74, 33.4], [-7.13, 5.69, 33.4], [-5.57, 0.62, 33.41], [-7.82, 2.77, 33.15], [-4.97, 3.52, 32.46], [-3.37, 2.89, 32.56], [-4.78, 1.79, 32.47], [-2.21, 4.82, 42.79], [-19.14, 2.68, 42.79], [-2.21, 0.54, 42.79], [-19.92, 5.63, 42.39], [-1.45, 3.55, 42.09], [0.06, 2.68, 42.09], [-1.45, 1.81, 42.09], [-0.43, 1.81, 40.61], [-1.95, 2.68, 40.61], [-0.43, 3.55, 40.61], [-2.65, 5.63, 40.05], [-20.42, 0.62, 39.64], [-18.88, 5.63, 39.65], [-20.42, 4.75, 39.65], [-19.41, 4.76, 38.19], [-0.22, 5.61, 38.2], [-19.38, 0.62, 38.2], [-0.93, 2.69, 37.73], [-18.68, 3.57, 37.26], [-1.63, 5.64, 37.26], [-18.69, 1.8, 37.26], [-2.12, 4.76, 35.82], [-19.2, 2.67, 35.83], [-2.14, 0.63, 35.82], [-19.92, 5.6, 35.34], [-1.38, 3.59, 34.88], [0.11, 2.68, 34.9], [-1.44, 1.82, 34.88], [-0.4, 1.79, 33.46], [-1.95, 2.73, 33.44], [-0.38, 3.55, 33.41], [-2.64, 5.62, 32.92], [-20.38, 0.63, 32.42], [-18.93, 5.64, 32.63], [-20.34, 4.75, 32.45], [-17.74, 1.87, 42.79], [-13.97, 5.63, 42.79], [-17.73, 3.49, 42.79], [-14.75, 2.68, 42.39], [-16.97, 0.6, 42.09], [-15.46, 5.63, 42.09], [-16.97, 4.76, 42.09], [-15.96, 4.76, 40.61], [-17.48, 5.63, 40.61], [-15.96, 0.61, 40.61], [-18.18, 2.68, 40.05], [-15.24, 3.57, 39.64], [-13.71, 2.69, 39.65], [-15.25, 1.8, 39.65], [-14.23, 1.82, 38.19], [-15.75, 2.67, 38.2], [-14.21, 3.57, 38.2], [-16.46, 5.64, 37.73], [-13.52, 0.62, 37.25], [-17.15, 2.68, 37.26], [-13.51, 4.75, 37.25], [-17.67, 1.78, 35.84], [-14.03, 5.63, 35.81], [-17.66, 3.55, 35.81], [-14.75, 2.69, 35.3], [-16.98, 0.59, 34.89], [-15.43, 5.64, 34.89], [-16.94, 4.72, 34.86], [-15.92, 4.8, 33.39], [-17.47, 5.63, 33.42], [-15.93, 0.64, 33.48], [-18.17, 2.62, 33.06], [-15.08, 3.59, 32.64], [-13.74, 2.69, 32.63], [-15.27, 1.85, 32.52], [-12.56, 4.82, 42.79], [-8.79, 2.68, 42.79], [-12.56, 0.54, 42.79], [-9.57, 5.63, 42.39], [-11.8, 3.55, 42.09], [-10.29, 2.68, 42.09], [-11.8, 1.81, 42.09], [-10.78, 1.81, 40.61], [-12.3, 2.68, 40.61], [-10.78, 3.55, 40.61], [-13.0, 5.63, 40.05], [-10.07, 0.62, 39.64], [-8.53, 5.63, 39.65], [-10.07, 4.75, 39.65], [-9.06, 4.76, 38.19], [-10.57, 5.61, 38.2], [-9.03, 0.62, 38.2], [-11.28, 2.69, 37.73], [-8.34, 3.57, 37.27], [-11.97, 5.64, 37.26], [-8.32, 1.8, 37.26], [-12.47, 4.76, 35.81], [-8.84, 2.69, 35.84], [-12.49, 0.63, 35.82], [-9.53, 5.63, 35.34], [-11.75, 3.58, 34.87], [-10.24, 2.69, 34.89], [-11.78, 1.82, 34.89], [-10.77, 1.75, 33.47], [-12.27, 2.68, 33.45], [-10.71, 3.52, 33.38], [-13.0, 5.7, 32.92], [-10.13, 0.44, 32.66], [-8.55, 5.74, 32.48], [-9.98, 4.7, 32.35]], "largest_force_eV_per_A": 0.067}, "notes_on_the_results": {"warnings": ["The joined cell has rearranged, moving an atom of Al in AlInAs₂ by 1.6 Å, and another search could end elsewhere."]}, "run_times": ["structure search with the learned potential PET-MAD and D3 (260 atoms): 547 s on 16 vCPUs (AMD EPYC).", "r²SCAN+rVV10 potentials and edges of a bulk crystal in our DFT code (4 atoms): 4 s on 16 vCPUs (AMD EPYC).", "HSE06 band edges of a bulk crystal in our DFT code (4 atoms): 7 s on 16 vCPUs (AMD EPYC).", "r²SCAN+rVV10 relaxation of a slab in our DFT code, 6 runs (120 to 260 atoms): 187 to 3,982 s each on 16 vCPUs (AMD EPYC, Intel Xeon).", "r²SCAN+rVV10 single point of a slab in our DFT code, 2 runs (260 atoms): 330 to 526 s each on 60 vCPUs (AMD EPYC, Intel Xeon).", "r²SCAN+rVV10 single point of a slab in our DFT code, 3 runs (120 to 140 atoms): 117 to 175 s each on 16 vCPUs (AMD EPYC, Intel Xeon)."]}